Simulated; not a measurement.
{"material": "amorphous Y₄₅Si₃₇Mg₁₈ oxide", "family": "silicate, aluminate and oxynitride glasses", "design": {"Al": 0, "Mg": 18, "Sr": 0, "La": 0, "Y": 45, "Sc": 0, "Ta": 0, "Ti": 0, "nitrogen": 0}, "nominal_atomic_percent": {"Y": 17.34, "Si": 14.26, "Mg": 6.94, "O": 61.46}, "method": "One small cell of this glass, which a learned potential quenched from the melt. r²SCAN in the DFT code relaxed the atoms without spin, in a cell whose volume the potential had set, and HSE06 was run on the result. A gap lies between a cell's highest filled and lowest empty levels at Γ, so tail and defect states count. The formation energy is from the elements' crystals and O₂ and N₂ molecules, with no correction. The quench is many orders of magnitude faster than any real melt's, and the glass has no hydrogen or pores, so a deposited film may be denser or lighter. This composition may crystallise or unmix when it is really melted.", "check_against_measurements": "None of these values has been checked against measurements.", "atoms_in_the_cell": {"Mg": 5, "O": 50, "Si": 12, "Y": 14}, "shows_crystalline_order": false, "formation_energy_ev_per_atom": -3.359, "r2scan_gap_ev": 4.695, "hse06_gap_ev": 5.728, "relaxation": {"converged": true, "steps": 6, "energy_change_ev": -0.121, "largest_force_left_ev_per_angstrom": 0.04}, "structure_from_the_learned_potential": {"cubic_cell_side_angstrom": 10.21, "positions_angstrom": {"Mg": [[7.082, 4.764, 6.831], [0.005, 9.336, 4.404], [8.459, 7.62, 7.763], [9.282, 9.796, 0.519], [3.876, 9.744, 0.723]], "O": [[1.108, 5.526, 4.939], [2.883, 0.287, 3.552], [9.486, 7.45, 4.64], [3.133, 2.529, 8.549], [5.936, 3.923, 5.398], [1.286, 4.827, 0.045], [8.416, 4.052, 0.344], [3.235, 2.718, 2.786], [0.416, 9.4, 2.378], [7.531, 1.158, 6.334], [2.687, 5.378, 2.199], [8.891, 3.941, 6.414], [6.952, 6.834, 1.187], [6.51, 3.3, 8.156], [3.457, 7.643, 7.685], [3.904, 6.371, 5.462], [5.403, 8.594, 0.126], [4.891, 0.77, 1.795], [0.506, 6.793, 1.764], [9.563, 9.773, 6.335], [7.964, 9.765, 4.246], [0.195, 6.949, 7.168], [7.651, 9.279, 1.652], [7.959, 8.607, 9.437], [5.194, 4.872, 3.055], [2.779, 8.273, 1.531], [5.547, 0.931, 8.49], [7.441, 3.152, 3.282], [5.361, 8.046, 3.403], [1.106, 3.523, 7.218], [3.374, 3.005, 5.92], [1.57, 8.269, 5.389], [9.58, 2.5, 8.937], [7.173, 8.65, 6.632], [4.518, 5.507, 0.106], [5.321, 1.459, 4.12], [1.199, 0.729, 8.042], [8.091, 5.815, 8.327], [0.667, 8.704, 10.101], [9.439, 1.524, 1.286], [7.435, 1.561, 10.179], [2.155, 1.546, 0.453], [0.028, 1.962, 4.469], [7.584, 5.529, 4.151], [4.504, 9.954, 6.237], [5.393, 3.002, 0.192], [3.223, 4.986, 7.659], [3.222, 9.959, 9.103], [0.506, 4.047, 2.467], [5.635, 6.156, 7.568]], "Si": [[7.967, 9.873, 5.902], [6.975, 8.327, 0.489], [1.139, 5.282, 1.609], [6.476, 4.332, 3.911], [0.554, 6.941, 5.52], [6.173, 2.16, 9.288], [4.066, 1.322, 3.1], [2.356, 1.143, 9.096], [8.803, 2.512, 0.13], [4.098, 6.251, 7.089], [2.686, 3.504, 7.277], [1.155, 8.279, 1.408]], "Y": [[7.022, 1.067, 2.655], [1.081, 1.643, 2.583], [3.251, 4.59, 4.285], [5.393, 1.85, 6.309], [9.787, 1.868, 6.775], [3.406, 3.709, 0.566], [5.272, 9.014, 8.012], [6.549, 5.107, 9.758], [9.943, 4.71, 8.505], [7.52, 7.625, 3.446], [9.45, 4.107, 4.323], [4.516, 6.764, 1.784], [1.531, 8.729, 7.939], [3.744, 8.695, 4.755]]}}, "structure_relaxed_by_dft": {"cubic_cell_side_angstrom": 10.21, "positions_angstrom": {"Mg": [[7.088, 4.74, 6.819], [10.207, 9.298, 4.397], [8.431, 7.58, 7.75], [9.253, 9.826, 0.554], [3.848, 9.767, 0.728]], "O": [[1.128, 5.524, 4.978], [2.887, 0.294, 3.542], [9.495, 7.414, 4.645], [3.153, 2.528, 8.553], [5.884, 3.947, 5.382], [1.313, 4.827, 0.062], [8.445, 4.043, 0.315], [3.241, 2.716, 2.775], [0.4, 9.405, 2.38], [7.538, 1.148, 6.302], [2.702, 5.409, 2.22], [8.883, 3.918, 6.406], [6.93, 6.835, 1.196], [6.495, 3.289, 8.143], [3.46, 7.641, 7.7], [3.928, 6.381, 5.48], [5.359, 8.579, 0.174], [4.897, 0.764, 1.808], [0.509, 6.79, 1.757], [9.581, 9.781, 6.308], [7.99, 9.762, 4.234], [0.182, 6.964, 7.183], [7.629, 9.278, 1.643], [7.842, 8.587, 9.396], [5.2, 4.895, 3.029], [2.746, 8.294, 1.517], [5.553, 0.922, 8.486], [7.42, 3.168, 3.29], [5.355, 8.03, 3.432], [1.11, 3.529, 7.219], [3.359, 2.976, 5.919], [1.58, 8.262, 5.415], [9.596, 2.437, 8.949], [7.196, 8.64, 6.596], [4.515, 5.52, 0.087], [5.312, 1.467, 4.123], [1.241, 0.729, 7.995], [8.089, 5.78, 8.31], [0.607, 8.712, 10.095], [9.422, 1.532, 1.313], [7.435, 1.545, 10.166], [2.156, 1.509, 0.443], [0.055, 2.011, 4.467], [7.561, 5.541, 4.174], [4.556, 9.935, 6.242], [5.417, 3.018, 0.196], [3.254, 4.969, 7.656], [3.23, 9.952, 9.088], [0.532, 4.058, 2.473], [5.643, 6.198, 7.594]], "Si": [[7.986, 9.87, 5.891], [6.937, 8.323, 0.501], [1.165, 5.288, 1.616], [6.46, 4.35, 3.908], [0.563, 6.935, 5.543], [6.173, 2.155, 9.278], [4.068, 1.322, 3.099], [2.372, 1.138, 9.083], [8.795, 2.489, 0.127], [4.106, 6.253, 7.104], [2.684, 3.501, 7.28], [1.126, 8.287, 1.396]], "Y": [[7.017, 1.086, 2.677], [1.091, 1.689, 2.587], [3.302, 4.592, 4.303], [5.402, 1.866, 6.322], [9.803, 1.874, 6.745], [3.427, 3.737, 0.557], [5.308, 8.99, 8.025], [6.557, 5.097, 9.768], [9.925, 4.672, 8.533], [7.483, 7.63, 3.464], [9.455, 4.156, 4.331], [4.493, 6.792, 1.751], [1.548, 8.736, 7.91], [3.753, 8.7, 4.76]]}}, "run_times": ["a learned potential's quench at 7 K/ps in LAMMPS, 4 melts to a run, 4 runs (397 to 402 atoms): 3,926 to 4,153 s each on 4 vCPUs (AMD EPYC).", "a learned potential's quench of 6 small cells in LAMMPS (80 atoms): 222 s on 4 vCPUs (Intel Xeon).", "r²SCAN relaxation, 6 runs (80 to 81 atoms): 33 to 63 s each on 16 vCPUs (AMD EPYC, Intel Xeon).", "r²SCAN single point, 6 runs (80 to 81 atoms): 6 to 14 s each on 16 vCPUs (AMD EPYC, Intel Xeon).", "HSE06 single point, 6 runs (80 to 81 atoms): 14 to 32 s each on 16 vCPUs (AMD EPYC, Intel Xeon)."]}